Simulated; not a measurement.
{"reaction": "Ru(C2H5)Cp(CO) + HBr → RuH(C2H5)CpBr(CO)", "what": "Oxidative addition in the gas: the metal inserts into the Br–H bond of HBr.", "abbreviations": {"Cp": "cyclopentadienyl, C5H5"}, "about": "One reaction of two uncharged molecules in the gas. The first is a precursor for atomic layer or chemical vapour deposition, a fragment of one or the product of its earlier exchanges, and the other a co-reactant, etchant, by-product or radical that it may meet. Such reactions run where doses overlap, and are only analogues of those on a surface. The reaction was listed by rule, so the same pair may react faster in another way, and its molecules may never have been made. Each is taken as a monomer, though some, such as BH3 and many of Al's, dimerise. Formulas show which atoms are joined, and no multiple bonds.", "method": {"program": "PySCF 2.15.1, in Gaussian basis sets with density fitting. Elements beyond Kr have scalar-relativistic core potentials, and lighter ones no relativity.", "search": "The learned potential OrbMol-v2 searched each molecule's shapes, conformers and spins. It sought the path from random guesses with the bonds half made, and by drawing the free molecules together, and followed each saddle down on both sides. Isomers of one complex are taken to interconvert freely.", "structures": "The lowest few forms of each molecule and the lowest path's saddles were relaxed in ωB97X-D3(BJ), in def2-TZVP with def2-SVP on C and H. So were that path's intermediates, and the reactants' complex and the deepest one where the potential binds them by over 34 kJ/mol, in one whole spin. That functional also gave the harmonic vibrations (by finite differences), the dipoles, the Mayer bond orders and the Hirshfeld charges, whose free atoms are spherical, spin-restricted Hartree–Fock ones.", "energies": "Single points on those structures in def2-TZVPD, with no counterpoise correction. ωB97M-V is the main method, and each molecule has the spin that is lowest in it. Open shells are unrestricted, and so is a singlet saddle, pair's complex or molecule with a partly filled d shell, where ωB97X-D3(BJ) finds that lower. Those states were tested for stability only in that functional, from which the others start. The d⁰ molecules of Cr, Ru and Os were tested too, unless a doubt says otherwise, but are taken as open shells only where all four functionals prefer that by 8 kJ/mol or more, since exact exchange favours it. Other singlet molecules are restricted and untested. r²SCAN has no exact exchange, and usually puts barriers too low. Spin–orbit coupling is left out, but for the levels of free O, OH and halogen atoms, which are from separate first-order PBE0 runs in our DFT code.", "thermal_terms": "Ideal gases at 1 bar, of rigid rotors with unscaled harmonic vibrations, each in one conformer. The entropy of modes under about 100 cm⁻¹ is damped by Grimme's formula. All the methods share these terms.", "rates": "Transition-state theory from the free reactants over each saddle, with Eckart's tunnelling. That is in series with their meeting, as hard spheres 5 Å across, and with the products' parting, by detailed balance with such a meeting (or for a single product, with its falling apart at kT/h). They're forward rates, in the limit of high pressure, with any complex in a steady state. An error of 10 kJ/mol changes one eightfold at 300 °C. The shared entropies' error can be tenfold too, and isn't in the spread."}, "known_errors": ["Against measurements on small molecules, ωB97M-V missed three of our five marks. Its reaction enthalpies are off by 7 kJ/mol on average (8%) in 27 cases with no transition metal, which passed, and by 20 (24%) in 14 with one, which missed. Its 16 rates of abstraction are off threefold on average, which passed. Its 12 other rates are off twentyfold, and their changes between like cases by 106%, which missed. The worst are its only two of transition metals: Ti(NMe2)4 with NH3 is ten million times too slow, for no known reason, and Fe(CO)4 with H2, which changes spin, 20,000 times too fast. Its 20 activation energies are off by 7 kJ/mol (42%), which missed. In that order CCSD(T), which lacks that Ti case, is off by 6%, 16%, elevenfold, eightfold and 21%. Four more cases have no calculated rate. Nearly all the rates are of silanes and germanes, and none is of Mo, W, Ru, Rh or Ir, nor of an exchange between centres, a silylation, an addition to an oxo or a transfer of O.", "In 47 random cases with a rate, most of them small, a separate search from other random starts gave one over ten times higher in 1 (2%), by 300,000 times, and over ten times lower in 2.", "DFT refines only the potential's lowest saddle for a stage, unless that fails. "], "molecules": {"Ru(C2H5)Cp(CO)": {"spin": "singlet", "charges_e": ["Ru +0.29"], "dipole_D": 2.5, "symmetry_number": 1}, "HBr": {"spin": "singlet", "reacting_bonds": ["Br–H 1.42 Å, order 0.99"], "charges_e": ["Br -0.10"], "dipole_D": 0.95, "symmetry_number": 1}, "RuH(C2H5)CpBr(CO)": {"spin": "singlet", "reacting_bonds": ["Ru–Br 2.50 Å, order 0.87", "Ru–H 1.57 Å, order 0.77"], "charges_e": ["Ru +0.36"], "dipole_D": 5.81, "symmetry_number": 1}}, "the_parted_bond_in_the_product": "Br–H 2.48 Å, order 0.02", "reaction_enthalpy_at_298_K_kJ_mol": {"ωB97M-V": -61.1, "PW6B95-D3(BJ)": -58.5, "PBE0-D3(BJ)": -64.5, "r²SCAN-D4": -75.1, "range": "16.6 kJ/mol, 26% of their mean size", "signs": "agree"}, "of_which_zero_point_kJ_mol": 15.3, "reaction_entropy_at_298_K_J_mol_K": -148.7, "ωB97M-V_reaction_free_energy_at_1_bar_kJ_mol": {"100 °C": -5.4, "200 °C": 9.8, "300 °C": 25.0, "400 °C": 40.1}, "paths": [{"whole_spin": "singlet", "tries": 208, "path": "The lowest found. A lower one may exist.", "stages": [{"imaginary_mode_cm-1": "635i", "enthalpy_over_the_free_reactants_at_298_K_kJ_mol": {"ωB97M-V": 23.6, "PW6B95-D3(BJ)": 24.7, "PBE0-D3(BJ)": 23.9, "r²SCAN-D4": 22.7, "range": "2.0 kJ/mol, 8% of their mean size", "signs": "agree"}, "of_which_zero_point_kJ_mol": 4.4, "entropy_at_298_K_J_mol_K": -129.8, "parting": ["Br–H 1.44 Å, order 0.88"], "forming": ["Ru–Br 2.65 Å, order 0.43", "Ru–H 2.42 Å, order 0.06"], "charge_on_the_first_reactants_atoms_e": -0.15, "structure_Å": "Ru 0.00 0.00 0.00; C 0.82 0.94 -1.71; H 0.68 2.04 -1.65; H 0.25 0.62 -2.61; C 2.30 0.64 -1.92; H 2.71 1.17 -2.79; H 2.91 0.94 -1.05; H 2.49 -0.43 -2.08; C 0.39 -1.96 -0.92; H 0.77 -2.05 -1.94; C 1.18 -1.88 0.25; H 2.27 -1.93 0.31; C 0.27 -1.76 1.37; H 0.57 -1.69 2.42; C -1.05 -1.77 0.89; H -1.96 -1.71 1.48; C -0.98 -1.84 -0.55; H -1.83 -1.89 -1.23; C -1.43 1.16 -0.21; O -2.36 1.82 -0.37; Br 1.49 1.71 1.38; H 0.24 1.36 2.00"}]}], "rates": {"°C": [100, 200, 300, 400], "log10_rate_constant_cm3_per_molecule_and_s": {"ωB97M-V": [-16.5, -15.7, -15.1, -14.7], "PW6B95-D3(BJ)": [-16.6, -15.8, -15.2, -14.8], "PBE0-D3(BJ)": [-16.5, -15.7, -15.1, -14.7], "r²SCAN-D4": [-16.3, -15.6, -15.0, -14.6], "range": [0.3, 0.2, 0.2, 0.2]}, "ωB97M-V_log10_chance_per_collision": [-6.9, -6.2, -5.7, -5.3], "ωB97M-V_limited_at_300_°C_by": "a saddle", "ωB97M-V_tunnelling_factor_at_the_highest_saddle": [1.3, 1.2, 1.1, 1.1]}, "doubts": ["A single product has to lose its energy in collisions, so at a reactor's low pressure the rate can be far lower, or the product may fall apart in another way.", "Some of these results are doubtful; see the notes after them."], "notes_on_the_results": {"doubts": ["In ωB97X-D3(BJ) RuH(C2H5)CpBr(CO) has a singlet form at least 68 kJ/mol lower, in which a new C–H bond has formed, so it may not last."]}, "run_times": ["search over shapes, conformers and spins, with the learned potential OrbMol-v2, 3 runs (2 to 22 atoms): 14 to 149 s each on 4 vCPUs (AMD EPYC, Intel Xeon).", "ωB97X-D3(BJ) relaxations and vibrations, and single points in four functionals, in PySCF, 2 runs (20 to 22 atoms): 1,433 to 10,697 s each on 8 vCPUs (AMD EPYC).", "ωB97X-D3(BJ) relaxations and vibrations, and single points in four functionals, in PySCF (2 atoms): 10 s on 4 vCPUs (AMD EPYC).", "search for a reaction's path, with the learned potential OrbMol-v2, 2 runs (22 atoms): 771 to 1,289 s each on 16 vCPUs (AMD EPYC).", "ωB97X-D3(BJ) saddle search and vibrations, and single points in four functionals, in PySCF (22 atoms): 2,806 s on 8 vCPUs (Intel Xeon)."]}